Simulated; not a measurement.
{"series": "Ordered monolayers: R = butyl; α-quartz SiO₂(0001) with 9.7 geminal silanols per nm²; 3.25 molecules per nm²", "what_changes": "the head", "about": "These values are gathered from the members' own records, and the series may have further members that aren't given here. A pair of members is compared in the methods that have both. The methods disagree on it if two put it in opposite orders, each by more than any stated margin, and it's otherwise too close to tell if one is within that margin. Signs are counted likewise. A percentage is null where the mean size is within the margin. Agreement between methods doesn't show that they're right.", "quantities": [{"quantity": "the energy of the equation, per molecule, in eV", "methods_and_checks": ["Plane-wave PAW DFT in VASP 6.6.1, at 0 K with no vibrations. rev-vdW-DF2 relaxed the structures, and r²SCAN+rVV10, optB88-vdW and BEEF-vdW are single points on those. These calculations missed our marks against measured monolayers, as their changes of work function are off by 69 to 87%, mostly too negative, and their energies are unchecked. A second, harder search of 55 random layers found a packing over 0.1 eV lower for 3 of them, by up to 0.3 eV (16%). It moved their changes of work function, which depend strongly on the packing, by about 0.14 eV (12%) on average, and by up to 1.6 eV."], "members": [{"member": "O–H* + R–Si(OH)₃ → O–Si(OH)₂R* + H₂O", "note": "One of the face's O has moved by 0.9 Å under the layer, and the values include that change of the face.", "rev-vdW-DF2": -0.68, "r²SCAN+rVV10": -0.73, "optB88-vdW": -0.9, "BEEF-vdW": -0.44}, {"member": "O–H* + R–SiMe₂(NMe₂) → O–SiMe₂R* + HNMe₂", "note": "This layer is overcrowded: in rev-vdW-DF2 that of 2.44 per nm², at -0.80 eV a molecule, is lower even per area.", "rev-vdW-DF2": -0.46, "r²SCAN+rVV10": -0.58, "optB88-vdW": -0.72, "BEEF-vdW": -0.24}], "agreement": {"margin": 0.1, "all methods": {"on_each_member's_sign": {"agree": 2, "disagree": 0}, "on_each_pair's_order": {"agree": 1, "disagree": 0}}, "r²SCAN+rVV10 against rev-vdW-DF2": {"on_each_member's_sign": {"agree": 2, "disagree": 0}, "on_each_pair's_order": {"agree": 1, "disagree": 0}, "mean_difference": -0.085, "mean_absolute_difference_as_percent_of_the_mean_size": 14.9, "mean_absolute_difference_in_changes_between_members_as_percent_of_their_mean_size": 31.8}, "optB88-vdW against rev-vdW-DF2": {"on_each_member's_sign": {"agree": 2, "disagree": 0}, "on_each_pair's_order": {"agree": 1, "disagree": 0}, "mean_difference": -0.24, "mean_absolute_difference_as_percent_of_the_mean_size": 42.1, "mean_absolute_difference_in_changes_between_members_as_percent_of_their_mean_size": 18.2}, "BEEF-vdW against rev-vdW-DF2": {"on_each_member's_sign": {"agree": 2, "disagree": 0}, "on_each_pair's_order": {"agree": 1, "disagree": 0}, "mean_difference": 0.23, "mean_absolute_difference_as_percent_of_the_mean_size": 40.4, "mean_absolute_difference_in_changes_between_members_as_percent_of_their_mean_size": 9.1}}}, {"quantity": "the change of work function, in eV", "methods_and_checks": ["Plane-wave PAW DFT in VASP 6.6.1, at 0 K with no vibrations. rev-vdW-DF2 relaxed the structures, and r²SCAN+rVV10, optB88-vdW and BEEF-vdW are single points on those. These calculations missed our marks against measured monolayers, as their changes of work function are off by 69 to 87%, mostly too negative, and their energies are unchecked. A second, harder search of 55 random layers found a packing over 0.1 eV lower for 3 of them, by up to 0.3 eV (16%). It moved their changes of work function, which depend strongly on the packing, by about 0.14 eV (12%) on average, and by up to 1.6 eV."], "members": [{"member": "O–H* + R–Si(OH)₃ → O–Si(OH)₂R* + H₂O", "note": "One of the face's O has moved by 0.9 Å under the layer, and the values include that change of the face.", "rev-vdW-DF2": -0.31, "r²SCAN+rVV10": -0.3, "optB88-vdW": -0.31, "BEEF-vdW": -0.31}, {"member": "O–H* + R–SiMe₂(NMe₂) → O–SiMe₂R* + HNMe₂", "note": "This layer is overcrowded: in rev-vdW-DF2 that of 2.44 per nm², at -0.80 eV a molecule, is lower even per area.", "rev-vdW-DF2": -1.19, "r²SCAN+rVV10": -1.18, "optB88-vdW": -1.19, "BEEF-vdW": -1.18}], "agreement": {"margin": 0.3, "all methods": {"on_each_member's_sign": {"agree": 1, "disagree": 0, "too_close_to_tell": 1}, "on_each_pair's_order": {"agree": 1, "disagree": 0}}, "r²SCAN+rVV10 against rev-vdW-DF2": {"on_each_member's_sign": {"agree": 1, "disagree": 0, "too_close_to_tell": 1}, "on_each_pair's_order": {"agree": 1, "disagree": 0}, "mean_difference": 0.01, "mean_absolute_difference_as_percent_of_the_mean_size": 1.3, "mean_absolute_difference_in_changes_between_members_as_percent_of_their_mean_size": 0.0}, "optB88-vdW against rev-vdW-DF2": {"on_each_member's_sign": {"agree": 2, "disagree": 0}, "on_each_pair's_order": {"agree": 1, "disagree": 0}, "mean_difference": 0.0, "mean_absolute_difference_as_percent_of_the_mean_size": 0.0, "mean_absolute_difference_in_changes_between_members_as_percent_of_their_mean_size": 0.0}, "BEEF-vdW against rev-vdW-DF2": {"on_each_member's_sign": {"agree": 2, "disagree": 0}, "on_each_pair's_order": {"agree": 1, "disagree": 0}, "mean_difference": 0.005, "mean_absolute_difference_as_percent_of_the_mean_size": 0.7, "mean_absolute_difference_in_changes_between_members_as_percent_of_their_mean_size": 1.1}}}]}